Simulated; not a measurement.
{"formula": "LaPd2Al8", "space_group": "C2/m", "property": "orbital make-up of the electronic states", "method": {"name": "r²SCAN, with Löwdin's projections of the states", "program": "our DFT code", "known_error": "In our tests on 61 crystals, our DFT code and VASP agreed within 0.05 eV on a centre and 1 point on a share nine times in ten, but another choice of orbitals often changes a share by 10 to 60% of itself, and typically moves a centre by 0.1 eV, or by 0.3 for an early metal's d and 0.7 for a metal's p."}, "notes": ["Our DFT code projects the states on free atoms' orbitals, made orthogonal by Löwdin's method, and our own script averages over energy, so counts and shares are approximate.", "A shell's centre is the mean energy of the middle 80% of its filled states, over all its element's atoms, and its marks are the means around their 10% and 90% points. Its count includes its share of the bonds, so a formally empty shell has one too.", "Energies are from the Fermi level, and states are counted down to −12 eV, or −17 for La 5d and Al 3p. A shell may have gaps between its marks, so its centre is a mean and needn't be a level. Weight in a distant band can pull a mark far out, and the centre too.", "Densities of states are of both spins, and are converged to about 5%, except beside narrow peaks and in dips. Those at the Fermi level are averaged over about 0.1 eV, so beside a steep edge they take in its tail.", "The rest of the states lies in shells that aren't named, such as most elements' outer s, or in no orbital, as between the atoms. Most metals' empty p shells aren't projected on, so their neighbours' counts and shares take in part of that weight.", "The d shell of La is wide enough to take in part of the neighbours' states, so its weight in the filled states and at the Fermi level can be too high.", "The f shell of La is empty in the free atom, so its count is mixed in from other states, and its weight in the filled states and at the Fermi level depends much on the projection."], "structure": {"cell": {"a": 11.526, "b": 4.433, "c": 9.213, "beta": 123.32}, "sites": [["La", "2a", 0, 0, 0], ["Pd", "4i", 0.1935, 0, 0.7681], ["Al", "4i", 0.0691, 0, 0.417], ["Al", "4i", 0.2946, 0, 0.3685], ["Al", "4i", 0.3394, 0, 0.1039], ["Al", "4i", 0.3761, 0, 0.6994]], "relaxed_in": "r²SCAN", "starting_structure": "a guess, made by putting other elements into another crystal's structure, and relaxing or resizing it with learned potentials"}, "values": {"filled_shells": {"La 5d": {"electrons_per_atom": 2.5, "centre_eV": -2.6, "lower_mark_eV": -6.4, "upper_mark_eV": -0.7}, "La 4f": {"electrons_per_atom": 0.2, "centre_eV": -1.49, "lower_mark_eV": -4.7, "upper_mark_eV": -0.2}, "Pd 4d": {"electrons_per_atom": 9.3, "centre_eV": -4.5, "lower_mark_eV": -5.8, "upper_mark_eV": -2.9}, "Al 3p": {"electrons_per_atom": 2.1, "centre_eV": -3.67, "lower_mark_eV": -7.8, "upper_mark_eV": -0.9}}, "states_at_the_fermi_level_per_eV_per_atom": 0.18, "mean_states_per_eV_per_atom_in_ranges_from_the_fermi_level": {"−1.5 to 0 eV": 0.32, "−0.3 to 0 eV": 0.2, "0 to 0.3 eV": 0.18, "0 to 1.5 eV": 0.34}, "shares_at_the_fermi_level_percent": {"Al 3p": 58, "La 5d": 13, "Pd 4d": 7, "La 4f": 5, "the rest": 17}, "states_at_the_fermi_level_per_eV_per_atom_of_its_element": {"La 5d": 0.26, "La 4f": 0.091, "Pd 4d": 0.068, "Al 3p": 0.14}}, "ground_state": {"method": "r²SCAN", "program": "our DFT code", "energy_above_hull_meV_per_atom": 0, "magnetic_order": "none"}, "notes_on_the_results": {"notes": ["Within 1.5 eV of the Fermi level the density of states, per eV and atom and averaged over about 0.1 eV, is highest (0.53) at the upper end of that range. Within 1.5 eV of the Fermi level it is lowest (0.18) at the Fermi level."]}, "run_times": {"this_property": ["Our DFT code, r²SCAN single point with density of states (11 atoms, 9×9×9 k-mesh, 16×16×16 k-mesh for the density of states): 74 s on 16 vCPUs (AMD EPYC)."]}}